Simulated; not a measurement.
{"what": "One Ar atom of 25 eV hits bare monoclinic ZrO₂(-111), along the normal, as an ion from a plasma would", "aimed_at": "a point 0.1 Å from the highest Zr atom", "series": "Other records change one of the energy, the projectile, the angle, the aim and the surface.", "method": "Born–Oppenheimer dynamics on r²SCAN forces from plane-wave PAW DFT in VASP, at a cutoff of 400 eV, with the PAW files O_GW_new, Zr_sv_GW and Ar_GW, the Γ point, Gaussian smearing of 0.08 eV and no dipole correction. Our script moved the atoms by velocity Verlet, with a varying time step. The slab was relaxed in r²SCAN, to forces of 0.04 eV/Å, and starts at rest, with no thermal or zero-point motion. The Ar arrives as a neutral atom with 25 eV far from the surface, and stands for an ion that has been neutralised on its way in. The atoms at the slab's back are on weak springs, with friction and a mass of at least 16 daltons, so that they take up the shock as a deep solid would. Atoms over 4.6 Å to the side of the first contact have a weaker friction, which takes up what would have spread sideways, unless the projectile has touched them or they're off their sites. Spin-polarised states are tried as atoms come loose. They're also tried every 70 steps while a bond is broken. From 138 fs on, up to 32 more trials come every four steps while a recoil of B, C, N, O, S, Se, Mo or W that has been torn from its bonds has no moment, or has come back with a high spin (when a lower one is tried), and up to 20 of them every ten steps while a bond is broken and there's no spin. A torn recoil counts as loose. If a trial's state is lower, and the atom or group that gains the moment is loose, that gets the difference back as motion, having been pulled back by too high a state. Otherwise the difference is lost. Whatever comes clear of the slab is taken out of the cell, and its energy is corrected for the rest of its way by calculating it and the slab apart. The run ends 60 fs after the last atom had 1 eV or was on its way out, or at a limit of time or steps. It goes on for up to 510 fs after the hardest collision while a halogen, or a projectile heavier than He, is driven in and most of the energy is potential, since it may then rebound. If a bond has changed, an atom other than H is over 2 Å from its place, or the slab has gained or lost an atom, it's then relaxed with its back held, which is a sudden quench.", "surface": "The slab was cut from the bulk crystal, with 3 trilayers, of which the lowest is held. Its back is bare and relaxed. For this impact it was thickened by 3.3 Å of its crystal. The cell is Zr₄₈O₉₆, over 133 Å², and 12.1 Å thick. Here only 27 atoms count as its back, and the rest are free.", "known_errors": "This is one trajectory, and no yield or mean. The first collision changes smoothly with the aim and the energy, but what leaves and what damage stays can change wholly with a shift of a few tenths of an Å, as a real surface's vibrations would bring. The surface is undamaged, where one under a plasma is soon disordered. The electrons stay in their ground state, so an ion's neutralisation energy and any heating of the electrons are left out. Along the part of its path that lies no more than 1 Å outside the slab, Lindhard and Scharff's formula puts the projectile's loss to them at 0.3 eV (1% of its energy), which is only a rough guide for so slow an atom, and ignores the slab's gap, which should lessen it. The usual cells' sizes and frictions were tested with the learned potential NEP89 and a ZBL repulsion, on 780 impacts of Ar at 25 to 75 eV on 13 surfaces, against cells of about 800 to 1,500 atoms, which for the amorphous ones were wider but no deeper. The projectile's fate was the same in 97%, and the energy that it kept differed by a mean 0.4% of the impact's. Where either cell lost an atom off its top, both lost as many in about 70%. The counts of broken bonds differed by 28% of their mean. This sort of impact hasn't been checked against measurements.", "depths": "Depths count down from the host's top, which is the highest atom of its own elements in the slab at rest, outside any loose molecule, and are negative above that. Bonds are judged by distance.", "first_atoms_near_the_line_of_flight_in_r²SCAN": [{"atom": "O", "depth_Å": 0.0, "off_the_line_by_Å": 1.71, "bonded_to": "2 Zr", "its_shortest_bond_Å": 1.98, "Bader_charge_e": -1.19}, {"atom": "Zr", "depth_Å": 0.88, "off_the_line_by_Å": 0.1, "bonded_to": "6 O", "its_shortest_bond_Å": 1.98, "Bader_charge_e": 2.63}, {"atom": "O", "depth_Å": 2.51, "off_the_line_by_Å": 1.13, "bonded_to": "3 Zr", "its_shortest_bond_Å": 2.0, "Bader_charge_e": -1.29}, {"atom": "O", "depth_Å": 2.17, "off_the_line_by_Å": 1.96, "bonded_to": "4 Zr", "its_shortest_bond_Å": 2.13, "Bader_charge_e": -1.37}], "outcome_in_r²SCAN": "The Ar is reflected, and keeps 5.74 eV (23.0% of its energy). Nothing else leaves within 274 fs. Once relaxed, the slab's remaining atoms are within 0.3 Å of their places, and no bond between them is broken or new.", "the_trajectory_in_r²SCAN": {"fs": 274, "steps": 117, "the_projectile's_greatest_depth_Å": -0.58, "its_closest_approaches_Å": {"O": 2.03, "Zr": 1.6}, "what_came_clear": [{"what": "Ar", "through": "the top", "clear_after_fs": 77, "kinetic_energy_far_away_eV": 5.74, "degrees_from_the_normal": 15, "turned_by_degrees": 165, "cost_of_the_rest_of_its_way_when_taken_out_eV": 0.03}], "greatest_kinetic_energy_of_one_of_the_slab's_atoms_eV": {"O": {"in_the_trajectory": 3.19, "from_a_head-on_collision_of_two_free_atoms": 20.42}, "Zr": {"in_the_trajectory": 14.68, "from_a_head-on_collision_of_two_free_atoms": 21.18}}, "where_the_energy_is_at_the_end_eV": {"the_motion_of_all_that_left": 5.74, "the_motion_of_all_that_stayed": 6.48, "potential_energy": 9.15, "taken_up_by_friction": 3.93, "lost_by_the_total's_error": -0.3}, "some_steps": {"columns": ["fs", "the projectile's depth, Å", "its kinetic energy, eV", "its nearest atom, Å", "the slab's kinetic energy, eV", "the potential energy, eV"], "rows": [[1.2, -3.52, 25.02, "O 3.91", 0.0, -0.02], [7.1, -2.87, 25.03, "O 3.34", 0.0, -0.04], [13.0, -2.22, 24.94, "O 2.80", 0.0, 0.05], [18.9, -1.57, 23.96, "O 2.34", 0.03, 1.0], [24.9, -0.96, 16.99, "Zr 1.86", 0.43, 7.52], [30.2, -0.62, 2.22, "Zr 1.60", 4.72, 18.16], [40.9, -0.84, 4.6, "Zr 2.36", 15.41, 4.99], [55.2, -1.54, 5.67, "O 2.89", 11.75, 7.65], [67.5, -2.17, 5.77, "O 3.46", 9.11, 10.14], [108.3, null, null, null, 5.2, 13.99], [274.4, null, null, null, 6.48, 9.15]]}}, "the_hardest_collision": {"about": "The step with the greatest force on the projectile, before anything had left. Its potential energy counts from the slab at rest and the projectile far away, and is a single point in each method on r²SCAN's structures.", "fs": 30.2, "depth_Å": -0.62, "nearest_atom": "Zr", "distance_Å": 1.6, "r²SCAN_force_eV_per_Å": 60.8, "the_projectile's_kinetic_energy_eV": 2.22, "potential_energy_eV": {"r²SCAN": 18.16, "r²SCAN+rVV10": 18.0, "PBEsol": 17.28, "RPBE": 18.7}, "the_methods'_spread": "1.42 eV, which is 6% of the impact's energy"}, "afterwards": {"about": "The slab was relaxed in r²SCAN to forces of 0.05 eV/Å, which can leave a few tenths of an eV of strain. The lasting energy is that of this slab, and of each atom or group that was taken out, relaxed and at rest, over the untouched slab's and the free projectile's. The other methods' are single points on r²SCAN's structures.", "lasting_energy_eV (negative is downhill)": {"r²SCAN": 0.02, "r²SCAN+rVV10": 0.06, "PBEsol": 0.04, "RPBE": -0.14}, "methods_on_its_sign": "too near zero to tell"}, "starting_structure": {"about": "36 atoms at and beneath the first contact, relaxed in r²SCAN. All places are in Cartesian Å, with x and y from the aim, and z from the host's top. The line of flight crosses x = y = 0 at z = -0.88.", "cell": [[11.97, 0.0, 0.0], [-4.981, 11.115, 0.0], [0.0, 0.0, 26.1]], "r²SCAN_gap_on_these_k-points_eV": 4.06, "atoms": ["O 1.42 -0.95 0.00", "O -4.23 2.76 0.00", "O -1.25 1.86 -0.42", "O 4.40 -1.84 -0.42", "O -1.33 -1.93 -0.56", "O 4.99 1.78 -0.56", "O -0.66 5.48 -0.56", "O 1.21 1.66 -0.87", "O -5.11 -2.04 -0.87", "Zr -0.09 -0.03 -0.88", "Zr -0.05 3.41 -1.17", "Zr -0.72 -4.00 -1.17", "O 1.30 -3.41 -1.20", "O -4.35 0.29 -1.20", "O 1.97 4.00 -1.20", "Zr 2.53 -1.75 -1.44", "Zr -3.12 1.96 -1.44", "Zr -3.20 -1.53 -1.46", "Zr 3.12 2.18 -1.46", "O 3.55 0.16 -1.98", "O -2.10 3.87 -1.98", "O -2.77 -3.54 -1.98", "O -1.96 0.06 -2.17", "O 0.84 -0.75 -2.51", "O 0.00 3.01 -3.14", "O -0.67 -4.40 -3.14", "O 2.73 2.10 -3.54", "O -3.59 -1.60 -3.54", "O 2.85 -1.72 -3.77", "O -2.80 1.99 -3.77", "Zr 3.89 0.22 -4.10", "O -1.14 -1.86 -4.23", "Zr -2.28 0.00 -4.32", "Zr 0.81 -1.27 -4.51", "O -0.33 0.57 -4.66", "Zr 0.96 2.15 -4.79"]}, "run_times": ["r²SCAN relaxation in VASP (144 atoms): 3,712 s on 32 vCPUs (AMD EPYC).", "single points of a free atom or molecule in VASP, in several spin states (r²SCAN) (1 atoms): 32 s on 16 vCPUs (AMD EPYC).", "a leg of a r²SCAN trajectory in VASP, 3 runs (145 atoms): 767 to 7,823 s each on 32 vCPUs (AMD EPYC).", "single points in VASP (r²SCAN, r²SCAN+rVV10, PBEsol, RPBE), 3 runs (144 to 145 atoms): 539 to 613 s each on 32 vCPUs (AMD EPYC, Intel Xeon).", "single points of a free atom or molecule in VASP, in several spin states (r²SCAN, r²SCAN+rVV10, PBEsol, RPBE) (1 atoms): 54 s on 16 vCPUs (AMD EPYC).", "r²SCAN relaxation in VASP, after an impact (144 atoms): 1,664 s on 32 vCPUs (AMD EPYC).", "r²SCAN single point in VASP, with Bader's charges by critic2 (144 atoms): 347 s on 32 vCPUs (AMD EPYC)."]}